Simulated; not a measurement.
{"formula": "Ca5In4Sb5", "space_group": "P4nc", "property": "plasma frequency and Fermi velocity", "method": {"name": "r²SCAN+rVV10", "program": "The DFT code and BoltzTraP2 26.3.1", "known_error": "In our tests on 28 metals, its plasma frequencies missed the measured ones by 13% in the median and were mostly too high, most of all in the magnets Fe and FeSn, at 1.7 and 2.6 times the measured."}, "notes": ["BoltzTraP2 interpolated the bands from 200 irreducible k-points. The sums over the Fermi surface are at 300 K, without spin–orbit coupling. The plasma frequency is Drude's, unscreened. All electrons are taken to have one mean free path λ, which isn't calculated. Correlations that make electrons heavier are left out."], "structure": {"cell": {"a": 9.78, "c": 8.503}, "sites": [["Ca", "2a", 0, 0, 0], ["Ca", "8c", 0.0992, 0.3032, 0.324], ["In", "8c", 0.0774, 0.8063, 0.6694], ["Sb", "2a", 0, 0, 0.3615], ["Sb", "8c", 0.0904, 0.6869, -0.0056]], "relaxed_in": "r²SCAN+rVV10", "starting_structure": "a guess, made by putting other elements into a known structure and scaling its cell"}, "values": {"plasma_frequency_eV": 1.41, "rms_fermi_velocity_1e5_m_per_s": 1.85, "resistivity_times_mean_free_path_1e-16_ohm_m2": 50.5, "lowest_plasma_frequency_eV": 1.32, "highest_plasma_frequency_eV": 1.58, "resistivity_times_mean_free_path_along_best_axis_1e-16_ohm_m2": 46.0, "resistivity_times_mean_free_path_along_worst_axis_1e-16_ohm_m2": 53.1}, "ground_state": {"method": "r²SCAN+rVV10", "program": "dft", "energy_above_hull_meV_per_atom": 88, "magnetic_order": "none"}, "notes_on_the_results": {"notes": ["The plasma frequency is 1.32 eV in the ab plane and 1.58 along c, with a root mean square of 1.41. On their own k-mesh, these sums have 0.65 states per eV and atom at the Fermi level.", "The resistivity times λ is 53.1 × 10⁻¹⁶ Ω m² in the ab plane and 46.0 along c, with a harmonic mean of 50.5.", "The remaining notes are on the crystal's structure and ground state.", "The ground state's Fermi level lies about 0.2 eV below a gap of about 0.5 eV, with 2 holes between them for every 28 atoms."]}, "run_times": {"this_property": ["r²SCAN+rVV10 single point with band energies, 7 runs (28 atoms, 54 k-points): from 64 s (bands at 18 k-points) to 11 min (bands at 320 k-points) on 16 vCPUs (Intel Xeon), summing to 40 min.", "BoltzTraP2, band interpolation and Boltzmann transport, 4 runs (28 atoms, 7 bands): from 2 s (36 irreducible k-points) to 3 s (200 irreducible k-points) on 4 vCPUs (AMD EPYC), summing to 11 s.", "Together these used 11 vCPU-hours."]}}